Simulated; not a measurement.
{"reaction": "MoH2Cp2 + Si(OH)(OSiH3)3 → MoH2Cp(OH) + Si(OSiH3)3(cyclo[CHCHCHCHCH])", "site": "Si(OH)(OSiH3)3 stands for a lone silanol. The surface is silica.", "what": "Exchange. It breaks Mo–C and Si–O, and makes Mo–O and Si–C.", "abbreviations": {"Cp": "cyclopentadienyl, C5H5"}, "about": "In area-selective deposition, unwanted growth often starts at a few sites or flaws of the surface that should stay bare. This is one first reaction at such a site, of a precursor, a fragment of one, an inhibitor, a co-reactant or a by-product. The second reactant is a small molecule that stands for one site of a surface, and its other groups only cap the bonds that would go on into the solid. It's free in the gas, so it lacks the solid's stiffness, crowding and neighbouring sites, and a cap that bends round and binds can set a value or a trend. Each molecule is taken as a monomer, though some dimerise, as many of Al's do. The entropies and rates are those of two free molecules, so they don't give a chance of sticking to a surface. The reaction was listed by rule, so the same pair may react faster in another way, and its molecules may never have been made. A complex may be held by a cap, and needn't be the lowest. Formulas show which atoms were joined at the start, and no multiple bonds.", "method": {"program": "PySCF 2.15.1, in Gaussian basis sets with density fitting. Elements beyond Kr have scalar-relativistic core potentials, and lighter ones no relativity.", "search": "The learned potential OrbMol-v2 searched each molecule's shapes, conformers and spins. It sought the path from random guesses with the bonds half made, and by drawing the free molecules together, and followed each saddle down on both sides. Isomers of one complex are taken to interconvert freely.", "structures": "The lowest few forms of each molecule and the lowest path's saddles were relaxed in ωB97X-D3(BJ), in def2-TZVP with def2-SVP on C and H. So were that path's intermediates, and the reactants' complex and the deepest one where the potential binds them by over 34 kJ/mol, in one whole spin. That functional also gave the harmonic vibrations (by finite differences), the dipoles, the Mayer bond orders and the Hirshfeld charges, whose free atoms are spherical, spin-restricted Hartree–Fock ones.", "energies": "Single points on those structures in def2-TZVPD, with no counterpoise correction. ωB97M-V is the main method, and each molecule has the spin that is lowest in it. Open shells are unrestricted, and so is a singlet saddle, pair's complex or molecule with a partly filled d shell, where ωB97X-D3(BJ) finds that lower. Those states were tested for stability only in that functional, from which the others start. The d⁰ molecules of Cr, Ru and Os were tested too, unless a doubt says otherwise, but are taken as open shells only where all four functionals prefer that by 8 kJ/mol or more, since exact exchange favours it. Other singlet molecules are restricted and untested. r²SCAN has no exact exchange, and usually puts barriers too low. Spin–orbit coupling is left out, but for the levels of free O, OH and halogen atoms, which are from separate first-order PBE0 runs in our DFT code.", "thermal_terms": "Ideal gases at 1 bar, of rigid rotors with unscaled harmonic vibrations, each in one conformer. The entropy of modes under about 100 cm⁻¹ is damped by Grimme's formula. All the methods share these terms.", "rates": "Transition-state theory from the free reactants over each saddle, with Eckart's tunnelling. That is in series with their meeting, as hard spheres 5 Å across, and with the products' parting, by detailed balance with such a meeting (or for a single product, with its falling apart at kT/h). They're forward rates, in the limit of high pressure, with any complex in a steady state. An error of 10 kJ/mol changes one eightfold at 300 °C. The shared entropies' error can be tenfold too, and isn't in the spread."}, "known_errors": ["Against measurements on small molecules, ωB97M-V missed three of our five marks. Its reaction enthalpies are off by 7 kJ/mol on average (8%) in 27 cases with no transition metal, which passed, and by 20 (24%) in 14 with one, which missed. Its 16 rates of abstraction are off threefold on average, which passed. Its 12 other rates are off twentyfold, and their changes between like cases by 106%, which missed. The worst are its only two of transition metals: Ti(NMe2)4 with NH3 is ten million times too slow, for no known reason, and Fe(CO)4 with H2, which changes spin, 20,000 times too fast. Its 20 activation energies are off by 7 kJ/mol (42%), which missed. In that order CCSD(T), which lacks that Ti case, is off by 6%, 16%, elevenfold, eightfold and 21%. Four more cases have no calculated rate. Nearly all the rates are of silanes and germanes, and none is of Mo, W, Ru, Rh or Ir, nor of an exchange between centres, a silylation, an addition to an oxo or a transfer of O.", "In 47 random cases with a rate, most of them small, a separate search from other random starts gave one over ten times higher in 1 (2%), by 300,000 times, and over ten times lower in 2.", "DFT refines only the potential's lowest saddle for a stage, unless that fails. ", "No site's model was checked against a measurement on a surface. So a small difference between two sites may be chance."], "molecules": {"MoH2Cp2": {"spin": "singlet", "reacting_bonds": ["Mo–C 2.22 Å, order 0.54; summed over that group's 5 donor atoms, 2.41"], "charges_e": ["Mo +0.35"], "dipole_D": 1.38, "symmetry_number": 2}, "Si(OH)(OSiH3)3": {"spin": "singlet", "reacting_bonds": ["Si–O 1.63 Å, order 1.34"], "charges_e": ["Si +0.61"], "dipole_D": 0.85, "symmetry_number": 1}, "MoH2Cp(OH)": {"spin": "singlet", "reacting_bonds": ["Mo–O 1.85 Å, order 0.96"], "charges_e": ["Mo +0.46"], "dipole_D": 1.25, "symmetry_number": 1}, "Si(OSiH3)3(cyclo[CHCHCHCHCH])": {"spin": "singlet", "reacting_bonds": ["Si–C 1.87 Å, order 0.98"], "charges_e": ["Si +0.56"], "dipole_D": 0.71, "symmetry_number": 1}}, "reaction_enthalpy_at_298_K_kJ_mol": {"ωB97M-V": 238.4, "PW6B95-D3(BJ)": 245.3, "PBE0-D3(BJ)": 238.6, "r²SCAN-D4": 230.0, "range": "15.3 kJ/mol, 6% of their mean size", "signs": "agree"}, "of_which_zero_point_kJ_mol": -7.6, "reaction_entropy_at_298_K_J_mol_K": 11.7, "ωB97M-V_reaction_free_energy_at_1_bar_kJ_mol": {"100 °C": 233.6, "200 °C": 231.7, "300 °C": 229.6, "400 °C": 227.3}, "paths": [{"whole_spin": "singlet", "tries": 248, "path": "The lowest that one search found. A lower one may exist.", "another_search": "Those tries were in two searches, of which the other gave a path that DFT didn't confirm whole.", "stages": [{"imaginary_mode_cm-1": "227i", "enthalpy_over_the_free_reactants_at_298_K_kJ_mol": {"ωB97M-V": 191.1, "PW6B95-D3(BJ)": 184.7, "PBE0-D3(BJ)": 183.2, "r²SCAN-D4": 174.3, "range": "16.8 kJ/mol, 9% of their mean size", "signs": "agree"}, "of_which_zero_point_kJ_mol": 6.0, "entropy_at_298_K_J_mol_K": -238.4, "parting": ["Mo–C 2.16 Å, order 0.62; summed over that group's 5 donor atoms, 2.00", "Si–O 1.69 Å, order 0.99"], "forming": ["Mo–O 2.20 Å, order 0.24", "Si–C 2.30 Å, order 0.44"], "charge_on_the_first_reactants_atoms_e": 0.14, "structure_Å": "Mo 0.00 0.00 0.00; C -1.80 -1.51 0.17; H -2.77 -1.08 0.42; C -0.71 -1.71 1.11; H -0.75 -1.60 2.19; C 0.32 -2.31 0.31; H 1.26 -2.66 0.72; C -0.29 -2.87 -0.93; H -0.02 -3.84 -1.35; C -1.58 -2.36 -0.96; H -2.31 -2.54 -1.76; C 2.21 0.09 0.41; H 2.86 -0.76 0.21; C 1.50 0.35 1.64; H 1.53 -0.25 2.54; C 0.79 1.57 1.47; H 0.19 2.07 2.23; C 1.05 2.06 0.15; H 0.64 2.97 -0.28; C 1.93 1.15 -0.49; H 2.31 1.23 -1.51; H -1.03 1.12 -0.75; H -1.09 0.63 1.07; O 0.09 -0.57 -2.13; H 0.17 0.18 -2.72; Si 0.65 -2.00 -2.83; O -0.31 -3.07 -3.62; Si -0.48 -3.25 -5.26; H 0.82 -3.52 -5.92; H -1.11 -2.05 -5.87; H -1.38 -4.42 -5.46; O 2.10 -2.52 -2.27; Si 3.00 -3.66 -1.53; H 3.66 -3.06 -0.34; H 4.04 -4.15 -2.47; H 2.16 -4.81 -1.09; O 1.22 -1.19 -4.21; Si 2.75 -1.03 -4.75; H 3.42 -2.34 -4.95; H 2.71 -0.31 -6.05; H 3.57 -0.23 -3.79"}, {"imaginary_mode_cm-1": "47i", "enthalpy_over_the_free_reactants_at_298_K_kJ_mol": {"ωB97M-V": 288.5, "PW6B95-D3(BJ)": 282.7, "PBE0-D3(BJ)": 280.0, "r²SCAN-D4": 268.5, "range": "20.0 kJ/mol, 7% of their mean size", "signs": "agree"}, "of_which_zero_point_kJ_mol": 2.9, "entropy_at_298_K_J_mol_K": -229.7, "parting": ["Mo–C 2.39 Å, order 0.28; summed over that group's 5 donor atoms, 0.50", "Si–O 1.95 Å, order 0.70"], "forming": ["Mo–O 2.05 Å, order 0.54", "Si–C 1.94 Å, order 0.79"], "charge_on_the_first_reactants_atoms_e": 0.3, "structure_Å": "Mo 0.00 0.00 0.00; C 0.07 1.65 2.16; H 0.08 2.09 1.15; C -0.82 2.44 3.03; H -0.80 3.53 3.08; C -1.66 1.62 3.72; H -2.40 1.92 4.46; C -1.42 0.25 3.30; H -1.89 -0.64 3.73; C -0.46 0.24 2.33; H 0.10 -0.69 2.08; C -0.58 -0.80 -2.05; H -0.48 -0.25 -2.99; C 0.45 -1.59 -1.44; H 1.45 -1.76 -1.83; C -0.11 -2.15 -0.24; H 0.40 -2.81 0.45; C -1.48 -1.68 -0.13; H -2.18 -1.91 0.67; C -1.75 -0.88 -1.26; H -2.69 -0.38 -1.47; H -1.35 0.95 -0.14; H 0.48 0.97 -1.26; O 1.81 0.51 0.79; H 2.51 0.84 0.21; Si 1.96 1.40 2.52; O 2.02 2.19 4.03; Si 1.50 3.08 5.28; H 0.83 4.34 4.82; H 0.53 2.33 6.13; H 2.67 3.46 6.11; O 3.06 2.38 1.77; Si 4.00 3.52 2.50; H 4.84 2.94 3.57; H 4.88 4.07 1.43; H 3.19 4.64 3.05; O 2.47 -0.06 3.11; Si 2.83 -0.43 4.67; H 3.19 -1.87 4.69; H 1.66 -0.24 5.57; H 3.98 0.35 5.19"}], "lowest_complexes_found": [{"what": "the reactants' complex", "enthalpy_over_the_free_reactants_at_298_K_kJ_mol": {"ωB97M-V": -49.9, "PW6B95-D3(BJ)": -51.4, "PBE0-D3(BJ)": -50.9, "r²SCAN-D4": -46.8, "range": "4.6 kJ/mol, 9% of their mean size", "signs": "agree"}, "entropy_at_298_K_J_mol_K": -203.4, "parting": ["Mo–C 2.23 Å, order 0.55; summed over that group's 5 donor atoms, 2.52", "Si–O 1.62 Å, order 1.32"], "forming": ["Mo–O 3.60 Å, order 0.00", "Si–C 4.08 Å, order 0.00"], "charge_on_the_first_reactants_atoms_e": 0.15}, {"what": "an intermediate with both the old and the new bonds", "enthalpy_over_the_free_reactants_at_298_K_kJ_mol": {"ωB97M-V": 146.2, "PW6B95-D3(BJ)": 141.6, "PBE0-D3(BJ)": 135.8, "r²SCAN-D4": 133.0, "range": "13.2 kJ/mol, 9% of their mean size", "signs": "agree"}, "entropy_at_298_K_J_mol_K": -250.9, "parting": ["Mo–C 2.23 Å, order 0.79; summed over that group's 5 donor atoms, 2.60", "Si–O 1.94 Å, order 0.64"], "forming": ["Mo–O 2.13 Å, order 0.55", "Si–C 1.89 Å, order 0.98"], "charge_on_the_first_reactants_atoms_e": 0.39}]}], "rates": {"caution": "Some of these results are doubtful; see the notes after them.", "°C": [100, 200, 300, 400], "log10_rate_constant_cm3_per_molecule_and_s": {"ωB97M-V": [-58.7, -50.0, -44.2, -40.1], "PW6B95-D3(BJ)": [-57.9, -49.3, -43.7, -39.6], "PBE0-D3(BJ)": [-57.6, -49.0, -43.4, -39.4], "r²SCAN-D4": [-55.9, -47.8, -42.4, -38.5], "range": [2.8, 2.2, 1.8, 1.6]}, "ωB97M-V_log10_chance_per_collision": [-49.1, -40.4, -34.6, -30.6], "ωB97M-V_limited_at_300_°C_by": "a saddle", "ωB97M-V_tunnelling_factor_at_the_highest_saddle": [1.0, 1.0, 1.0, 1.0], "notes_on_the_results": {"caution": ["The other search's path has no rate, and may lie lower, so the real rate may be far higher than the one given."]}}, "doubts": ["Some of these results are doubtful; see the notes after them."], "notes_on_the_results": {"doubts": ["The other search's path has no rate, and may lie lower, so the real rate may be far higher than the one given."]}, "run_times": ["search over shapes, conformers and spins, with the learned potential OrbMol-v2, 3 runs (15 to 23 atoms): 70 to 141 s each on 4 vCPUs (AMD EPYC, Intel Xeon).", "ωB97X-D3(BJ) relaxations and vibrations, and single points in four functionals, in PySCF, 2 runs (15 to 23 atoms): 747 to 2,501 s each on 8 vCPUs (AMD EPYC).", "ωB97X-D3(BJ) relaxations and vibrations, and single points in four functionals, in PySCF, 2 runs (18 to 26 atoms): 841 to 2,479 s each on 16 vCPUs (AMD EPYC).", "search over shapes, conformers and spins, with the learned potential OrbMol-v2 (26 atoms): 172 s on 16 vCPUs (AMD EPYC).", "search for a reaction's path, with the learned potential OrbMol-v2, 2 runs (41 atoms): 4,626 to 4,703 s each on 16 vCPUs (AMD EPYC).", "ωB97X-D3(BJ) saddle search and vibrations, and single points in four functionals, in PySCF, 3 runs (41 atoms): 8,757 to 14,500 s each on 32 vCPUs (AMD EPYC).", "ωB97X-D3(BJ) relaxation of a complex, its vibrations, and single points in four functionals, in PySCF, 4 runs (41 atoms): 11,524 to 14,746 s each on 32 vCPUs (AMD EPYC).", "a saddle search in PySCF, with no result as it passed its time limit: 60,004 s on 32 vCPUs (Intel Xeon).", "a saddle search in PySCF, with no result as it passed its time limit: 60,004 s on 60 vCPUs (Intel Xeon)."]}